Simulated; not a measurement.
{"material": "perovskite CaTiO₃ with 6 Pb for Ca in 8 formula units, with its cations in a quasi-random order, stress-free", "wanted": "its energy against competing phases", "series": ["perovskite ATiO₃ with 6 Pb for A in 8 formula units, with its cations in a quasi-random order, stress-free: A changes", "perovskite CaTiO₃ with n times 1 Pb for Ca, with its cations in a quasi-random order, stress-free: the share changes"], "method": "Plane-wave PAW DFT in VASP 6.6.1 (a patched build, r10), at 0 K and without spin, in a neutral periodic cell, Ca₂Pb₆Ti₈O₂₄. It has a cutoff of 600 eV, mostly the GW potentials, a correction for Pulay stress, and 8 k-points, moved a quarter of a step off Γ. Its cations' order is the one in that cell whose pair correlations are nearest to a random alloy's. The learned potential PET-MAD searched for distortions from 34 shaken starts, and PBEsol relaxed its lowest 2 minima and went on from the lowest. As the cell repeats, its remaining Ca atoms form endless rows of sites under 4 Å apart. Each functional relaxed the atoms and the lattice itself, and went on downhill wherever a vibration at Γ was unstable, alone or with a strain, whose stiffness was taken from the learned potential. So only distortions with this cell's period were tried. Each other phase has its own search and relaxations, in a cell and on a k-mesh of its own. HSE06's energies are for the r²SCAN+rVV10 structures, as PBEsol's on a fine k-mesh plus the hybrid's change from it on a coarse one.", "definitions": "A formula unit is that of the undoped host, CaTiO₃, with its share of any added or missing atoms. Energies have no zero-point or thermal part, and no surfaces. A cell's framework is the bonds of the cations on Ti's sites, up to 1.3 times each one's mean length. The cell counts as its phase while it keeps most of the ideal framework's bonds, gains few others, and keeps roughly its shape, so it may be tilted, distorted, or rebuilt around a dopant. Coordinations are Hoppe's effective ones. Other compounds of these elements, which weren't tried, may lie lower.", "known_errors": ["These energies have no check against measurements for such oxides.", "In four cases, finer k-meshes moved these energies by up to 1.5 meV per formula unit (6% of that difference), and HSE06's by up to 4 meV (1% of that one).", "A doped cell is one arrangement, and not an average over them. So the arrangement, and the cell's shape, can decide the sign of a change, and of a trend with the share.", "The learned potential slightly favours polar forms. Of the first 135 cells that were searched again from another seed, two ended lower, by 1 and 4 meV per formula unit. "], "a_formula_unit_could_split_into": {"perovskite CaTiO₃": 0.25, "perovskite PbTiO₃": 0.75}, "its energy over the compounds into which it could split, in meV per formula unit": {"r²SCAN+rVV10": 66.0, "PBEsol": 53.6, "LDA": 76.9, "HSE06": 31.1, "methods_agree_on_the_sign": "yes"}, "each_phase_in_r²SCAN+rVV10": {"perovskite": {"space_group": "Pmm2", "a_b_c_A": [4.266, 3.833, 3.833], "volume_per_formula_unit_A3": 62.68, "mean_bond_A_and_coordination": {"Pb": [2.585, 7.2], "Ca": [2.502, 7.8], "Ti": [1.899, 4.7]}, "framework's_bonds": {"ideal": 48, "lost": 8, "new": 0}, "largest_shift_from_an_ideal_site_A": 0.65, "HSE06_gap_eV": 3.25}, "perovskite CaTiO₃": {"space_group": "Pnma", "a_b_c_A": [3.813, 3.813, 3.802], "volume_per_formula_unit_A3": 55.25, "mean_bond_A_and_coordination": {"Ca": [2.462, 7.7], "Ti": [1.953, 6.0]}, "framework's_bonds": {"ideal": 24, "lost": 0, "new": 0}, "largest_shift_from_an_ideal_site_A": 0.44, "HSE06_gap_eV": 3.97}, "perovskite PbTiO₃": {"space_group": "P4mm", "a_b_c_A": [3.875, 3.875, 4.217], "volume_per_formula_unit_A3": 63.33, "mean_bond_A_and_coordination": {"Pb": [2.623, 7.9], "Ti": [1.91, 4.7]}, "framework's_bonds": {"ideal": 24, "lost": 0, "new": 0}, "largest_shift_from_an_ideal_site_A": 0.51, "HSE06_gap_eV": 2.97}}, "notes_on_the_results": {"doubts": ["The functionals end in different forms of the perovskite cell, whose framework's bonds number 40 in r²SCAN+rVV10, 40 in PBEsol and 48 in the LDA."]}, "run_times": ["a search with the learned potential PET-MAD, 3 runs (20 to 40 atoms): 76 to 226 s each on 16 vCPUs (AMD EPYC).", "PBEsol relaxation in VASP, 3 runs (40 atoms): 495 to 873 s each on 32 vCPUs (AMD EPYC).", "PBEsol forces on displaced atoms in VASP, 3 runs (40 atoms): 1,919 to 4,221 s each on 32 vCPUs (AMD EPYC).", "r²SCAN+rVV10 relaxation in VASP, 2 runs (40 atoms): 1,028 to 1,791 s each on 32 vCPUs (AMD EPYC).", "PBEsol permittivity and Born charges by perturbation theory in VASP, 2 runs (40 atoms): 3,126 to 3,341 s each on 32 vCPUs (AMD EPYC).", "r²SCAN+rVV10 forces on displaced atoms in VASP, 4 runs (40 atoms): 1,264 to 1,979 s each on 32 vCPUs (AMD EPYC).", "r²SCAN+rVV10 relaxation under constant forces in VASP (40 atoms): 1,922 s on 32 vCPUs (AMD EPYC).", "r²SCAN+rVV10 levels on a fine mesh in VASP (40 atoms): 1,311 s on 32 vCPUs (AMD EPYC).", "PBEsol relaxation under constant forces in VASP (40 atoms): 260 s on 32 vCPUs (Intel Xeon).", "PBEsol levels on a fine mesh in VASP, 2 runs (40 atoms): 651 to 689 s each on 32 vCPUs (AMD EPYC).", "LDA relaxation in VASP, 2 runs (40 atoms): 619 to 1,157 s each on 32 vCPUs (AMD EPYC, Intel Xeon).", "LDA forces on displaced atoms in VASP, 2 runs (40 atoms): 333 to 1,856 s each on 32 vCPUs (AMD EPYC).", "LDA permittivity and Born charges by perturbation theory in VASP (40 atoms): 3,188 s on 32 vCPUs (AMD EPYC).", "LDA relaxation under constant forces in VASP (40 atoms): 455 s on 32 vCPUs (AMD EPYC).", "LDA levels on a fine mesh in VASP (40 atoms): 670 s on 32 vCPUs (AMD EPYC).", "HSE06 single point in VASP, 3 runs (20 to 40 atoms): 455 to 1,338 s each on 32 vCPUs (AMD EPYC, Intel Xeon).", "dielectric-dependent hybrid single point in VASP (40 atoms): 1,405 s on 32 vCPUs (AMD EPYC).", "PBEsol relaxation in VASP, 4 runs (20 atoms): 95 to 377 s each on 16 vCPUs (AMD EPYC, Intel Xeon).", "PBEsol forces on displaced atoms in VASP, 3 runs (20 atoms): 582 to 895 s each on 16 vCPUs (AMD EPYC).", "r²SCAN+rVV10 relaxation in VASP, 2 runs (20 atoms): 630 to 903 s each on 16 vCPUs (AMD EPYC).", "PBEsol permittivity and Born charges by perturbation theory in VASP, 2 runs (20 atoms): 872 to 1,710 s each on 16 vCPUs (AMD EPYC).", "r²SCAN+rVV10 forces on displaced atoms in VASP, 5 runs (20 atoms): 498 to 1,066 s each on 16 vCPUs (AMD EPYC, Intel Xeon).", "LDA relaxation in VASP, 2 runs (20 atoms): 141 to 854 s each on 16 vCPUs (AMD EPYC).", "LDA forces on displaced atoms in VASP, 3 runs (20 atoms): 151 to 1,448 s each on 16 vCPUs (AMD EPYC).", "PBEsol levels on a fine mesh in VASP, 2 runs (20 atoms): 107 to 129 s each on 16 vCPUs (Intel Xeon)."]}